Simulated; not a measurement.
{"formula": "BaSrTi2O6", "space_group": "Fm-3m", "property": "relaxed structure and ground state", "method": {"name": "optB88-vdW", "program": "VASP 6.6.1", "in_general": "The crystal is relaxed with density functional theory in VASP, a plane-wave PAW code, using optB88-vdW, a nonlocal van der Waals functional, with spin. DFT starts from a learned potential's guess (PET-MAD or PET-OMat) where that lies near the starting structure, and from the starting structure too where the guess goes far. A few collinear magnetic orders are tried wherever a moment survives, and the relaxation keeps the starting symmetry unless such an order lowers it. All this is at 0 K, for perfectly ordered crystals, without zero-point energy, spin–orbit coupling or a Hubbard U. VASP gives the energies, forces and stresses, and our own optimiser moves the atoms and the cell, with the stress corrected for the finite cutoff.", "caveats": ["The real crystal has Ba and Sr at random. This is an ordered cubic model of it, in which they alternate."]}, "values": {"volume_Å3_per_atom": 12.47, "density_g_per_cm3": 5.55, "formation_energy_eV_per_atom": -3.449, "band_gap_eV": 1.83, "least_direct_gap_eV": 1.83, "magnetic_order": "none"}, "structure": {"cell": {"a": 7.931}, "sites": [["Ba", "4a", 0, 0, 0], ["Sr", "4b", 0.5, 0.5, 0.5], ["Ti", "8c", 0.25, 0.25, 0.25], ["O", "24d", 0, 0.25, 0.25]], "relaxed_in": "optB88-vdW", "starting_structure": "a guess, made by putting Sr on some of the Ba sites of a supercell of BaTiO3", "before_relaxation": {"space_group": "Fm-3m", "cell": {"a": 7.899}, "sites": [["Ba", "4a", 0, 0, 0], ["Sr", "4b", 0.5, 0.5, 0.5], ["Ti", "8c", 0.25, 0.25, 0.25], ["O", "24d", 0, 0.25, 0.25]]}}, "notes_on_the_results": {"notes": ["Relaxed BaSrTi₂O₆: space group Fm-3m, 10 atoms in the primitive cell, 12.47 Å³ per atom, 5.55 g/cm³", "Neighbours: Ba has 12 O at 2.80 Å [BaO₁₂ cuboctahedron]. Sr has 12 O at 2.80 Å [SrO₁₂ cuboctahedron]. Ti has 6 O at 1.98 Å [TiO₆ octahedron]. O has 2 Ti at 1.98 Å (180° apart), 2 Ba at 2.80 Å and 2 Sr at 2.80 Å. The shortest Ba–Ti distance is 3.43 Å, Sr–Ti 3.43 Å, Ba–Sr 3.97 Å and Ti–Ti 3.97 Å.", "Formation energy: −3.449 eV per atom, from bcc Ba (space group Im-3m), fcc Sr (space group Fm-3m), hcp Ti (space group P6_3/mmc) and O₂ molecules.", "Magnetism: no moments survive from a start with parallel spins.", "Band gap (optB88-vdW): 1.83 eV, direct, at Γ."]}, "run_times": {"this_calculation": ["The learned potential PET-MAD, first guess at the structure, which DFT may not use (10 atoms): 14 s on 4 vCPUs (AMD EPYC).", "VASP, optB88-vdW single point, 2 runs (10 atoms): 32 s (4×4×4 k-mesh, spin-polarised, light settings) and 48 s (6×6×6 k-mesh) on 16 vCPUs (AMD EPYC).", "The learned potential PET-OMat, finite-difference Hessian to precondition DFT's relaxation (10 atoms): 16 s on 4 vCPUs (AMD EPYC).", "VASP, optB88-vdW relaxation (10 atoms, 4×4×4 k-mesh, 2 steps): 46 s on 16 vCPUs (AMD EPYC).", "VASP, optB88-vdW single point with band energies (10 atoms, 4×4×4 k-mesh, bands at 34 k-points): 60 s on 16 vCPUs (Intel Xeon).", "Together these used 52 vCPU-minutes."]}}